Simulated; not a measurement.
{"formula": "SrSc2Pd9", "space_group": "R-3m", "property": "plasma frequency and Fermi velocity", "method": {"name": "r²SCAN", "program": "The DFT code and BoltzTraP2 26.3.1", "known_error": "In our tests on 28 metals, its plasma frequencies missed the measured ones by 13% in the median and were mostly too high, most of all in the magnets Fe and FeSn, at 1.7 and 2.6 times the measured."}, "notes": ["BoltzTraP2 interpolated the bands from 1794 irreducible k-points. The sums over the Fermi surface are at 300 K, without spin–orbit coupling. The plasma frequency is Drude's, unscreened. All electrons are taken to have one mean free path λ, which isn't calculated. Correlations that make electrons heavier are left out."], "values": {"plasma_frequency_eV": 3.16, "rms_fermi_velocity_1e5_m_per_s": 3.02, "resistivity_times_mean_free_path_1e-16_ohm_m2": 16.7, "lowest_plasma_frequency_eV": 2.34, "highest_plasma_frequency_eV": 3.5, "resistivity_times_mean_free_path_along_best_axis_1e-16_ohm_m2": 14.3, "resistivity_times_mean_free_path_along_worst_axis_1e-16_ohm_m2": 24.7}, "structure": {"cell": {"a": 5.313, "c": 26.209}, "sites": [["Sr", "3a", 0, 0, 0], ["Sc", "6c", 0, 0, 0.1423], ["Pd", "3b", 0, 0, 0.5], ["Pd", "6c", 0, 0, 0.3335], ["Pd", "18h", 0.164, 0.836, 0.2455]], "relaxed_in": "r²SCAN", "starting_structure": "a guess, made by putting other elements into a known structure and scaling its cell"}, "ground_state": {"method": "r²SCAN", "program": "dft", "energy_above_hull_meV_per_atom": 178, "magnetic_order": "none"}, "notes_on_the_results": {"notes": ["The plasma frequency is 3.50 eV in the ab plane and 2.34 along c, with a root mean square of 3.16. On their own k-mesh, these sums have 0.74 states per eV and atom at the Fermi level.", "The resistivity times λ is 14.3 × 10⁻¹⁶ Ω m² in the ab plane and 24.7 along c, with a harmonic mean of 16.7."]}, "run_times": {"this_property": ["r²SCAN single point with band energies (12 atoms, 256 k-points, bands at 48 k-points): 36 s on 4 vCPUs (Intel Xeon).", "r²SCAN single point with band energies, 10 runs (12 atoms, 256 k-points): from 17 s to 45 s (both of those: bands at 320 k-points) on 16 vCPUs, summing to 4.3 min.", "BoltzTraP2, band interpolation and Boltzmann transport, 5 runs (12 atoms, 8 bands): from 2 s (48 irreducible k-points) to 19 s (1,794 irreducible k-points) on 4 vCPUs (Intel Xeon), summing to 33 s.", "Together these used 74 vCPU-minutes."]}}